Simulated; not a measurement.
{"series": "Ideal strengths of fluorite-type PtAl2", "what_changes": "the load", "about": "These values are gathered from the members' own records, and the series may have further members that aren't given here. A pair of members is compared in the methods that have both. The methods disagree on it if two put it in opposite orders, each by more than any stated margin, and it's otherwise too close to tell if one is within that margin. Signs are counted likewise. A percentage is null where the mean size is within the margin. Agreement between methods doesn't show that they're right.", "quantities": [{"quantity": "the peak stress, in GPa", "methods_and_checks": [{"for": ["tension along [1 0 0]", "tension along [1 1 0]", "tension along [1 1 1]", "tension along [2 1 0]", "tension along [2 1 1]", "tension along [2 2 1]"], "about": "The ideal strength is the first peak of the true stress against the engineering strain, along a path that keeps the cell's periodicity and the symmetry that the load leaves. It is an upper bound for a crystal with no defects, and real ones usually fail far below it. Each functional followed its own path in VASP 6.6.1 (a patched build). On the cases calculated so far, the main method missed its check against published measurements, most of them taken from abstracts or at second hand: the limit in tension should be at least the strength of the best whiskers, nanowires and sheets, and was 2.4 times that at the median of 31 axes. But it was over 10% below in 5, mostly fcc metals along [1 1 0], whose measurements are themselves doubtful. Over all, the order was right in 84% of the pairs whose measurements differ by over 30%."}, {"for": ["compression along [1 0 0]", "compression along [1 1 0]", "compression along [1 1 1]", "uniaxial strain normal to (1 0 0)", "uniaxial strain normal to (1 1 0)", "uniaxial strain normal to (1 1 1)", "biaxial tension in (1 0 0)", "biaxial tension in (1 1 0)", "biaxial tension in (1 1 1)", "hydrostatic tension"], "about": "The ideal strength is the first peak of the true stress against the engineering strain, along a path that keeps the cell's periodicity and the symmetry that the load leaves. It is an upper bound for a crystal with no defects, and real ones usually fail far below it. Each functional followed its own path in VASP 6.6.1 (a patched build). Values of this sort haven't been checked against measurements."}, {"for": ["shear on (0 0 1) along [1 0 0]", "shear on (0 0 1) along [1 1 0]", "shear on (1 1 0) along [0 0 1]", "shear on (1 1 0) along [1 -1 0]", "shear on (1 1 1) along [-1 -1 2]", "shear on (1 1 1) along [1 -1 0]", "shear on (1 1 1) along [1 1 -2]"], "about": "The ideal strength is the first peak of the true stress against the engineering strain, along a path that keeps the cell's periodicity and the symmetry that the load leaves. It is an upper bound for a crystal with no defects, and real ones usually fail far below it. Each functional followed its own path in VASP 6.6.1 (a patched build). On the cases calculated so far, the main method missed its check against published measurements, most of them taken from abstracts or at second hand: a crystal's lowest limit in shear differed from the stress at an indenter's first pop-in by 38% (1.9 GPa) at the median of 22 crystals, and was the higher in 12, and the order was right in 83% of the pairs whose measurements differ by over 30%."}], "members": [{"member": "tension along [1 0 0]", "note": "In r²SCAN the path becomes unstable at about 8.9% strain and 7.39 GPa, which is 19% of its highest stress, by a long elastic wave that runs along about (1, 0, 0) in x, y and z and moves the atoms along (0, 1, 0). Beyond that the crystal would leave this path. It may fail there, or turn into a less symmetric form that carries more, which wasn't followed.", "r2SCAN": 39.0, "PBEsol": 38.2, "RPBE": 32.5}, {"member": "tension along [1 1 0]", "note": "In r²SCAN the path becomes unstable at about 16.3% strain and 22.9 GPa, which is 90% of its highest stress, by a soft phonon at q = (0.5, -0.5, 0.5). Beyond that the crystal would leave this path. It may fail there, or turn into a less symmetric form that carries more, which wasn't followed.", "r2SCAN": 25.3, "PBEsol": 23.2, "RPBE": 21.0}, {"member": "tension along [1 1 1]", "note": "In r²SCAN the path becomes unstable at about 15.4% strain and 14.1 GPa, which is 76% of its highest stress, by a soft phonon at q = (0.5, 0.5, -0.5). Beyond that the crystal would leave this path. It may fail there, or turn into a less symmetric form that carries more, which wasn't followed.", "r2SCAN": 18.6, "PBEsol": 17.3, "RPBE": 15.3}, {"member": "tension along [2 1 0]", "note": "In r²SCAN the path becomes unstable at about 8.3% strain and 9.46 GPa, which is 34% of its highest stress, by a long elastic wave that runs along about (1, 0, 0) in x, y and z and moves the atoms along (0, -0.9, 0.5). Beyond that the crystal would leave this path. It may fail there, or turn into a less symmetric form that carries more, which wasn't followed.", "r2SCAN": 27.6, "PBEsol": 26.5, "RPBE": 22.7}, {"member": "tension along [2 1 1]", "note": "In r²SCAN the path becomes unstable at about 7.1% strain and 7.43 GPa, which is 94% of its highest stress, by a soft phonon at q = (0.5, 0.5, -0.5). Beyond that the crystal would leave this path. It may fail there, or turn into a less symmetric form that carries more, which wasn't followed.", "r2SCAN": 7.94, "PBEsol": 7.15, "RPBE": 6.68}, {"member": "tension along [2 2 1]", "note": "In r²SCAN the path becomes unstable at about 11.5% strain and 12.6 GPa, which is 63% of its highest stress, by a soft phonon at q = (0.5, -0.5, 0.5). Beyond that the crystal would leave this path. It may fail there, or turn into a less symmetric form that carries more, which wasn't followed.", "r2SCAN": 20.0, "PBEsol": 18.9, "RPBE": 16.6}, {"member": "compression along [1 0 0]", "note": "In r²SCAN the path becomes unstable at about 10.1% strain and 15.3 GPa, which is 14% of its highest stress, by a long elastic wave that runs along about (0, 0, 1) in x, y and z and moves the atoms along (1, 0, 0). Beyond that the crystal would leave this path. It may fail there, or turn into a less symmetric form that carries more, which wasn't followed. In r²SCAN there is no peak. The stress hadn't clearly fallen at a strain of 30.0%, where the path was ended. Its highest was 111.2 GPa. In PBEsol there is no peak. The stress hadn't clearly fallen at a strain of 30.0%, where the path was ended. Its highest was 108.0 GPa. In RPBE there is no peak. The stress hadn't clearly fallen at a strain of 30.0%, where the path was ended. Its highest was 98.0 GPa."}, {"member": "compression along [1 1 0]", "note": "In r²SCAN the path becomes unstable at about 5.3% strain and 3.72 GPa, which is 92% of its highest stress, by a soft phonon at q = (0.5, 0.5, -0.5). Beyond that the crystal would leave this path. It may fail there, or turn into a less symmetric form that carries more, which wasn't followed.", "r2SCAN": 4.06, "PBEsol": 3.7, "RPBE": 3.44}, {"member": "compression along [1 1 1]", "note": "In r²SCAN the path becomes unstable at about 7.0% strain and 10.3 GPa, which is 31% of its highest stress, by a soft phonon at q = (0.5, 0.5, 0.5). Beyond that the crystal would leave this path. It may fail there, or turn into a less symmetric form that carries more, which wasn't followed. In PBEsol there is no peak. The stress hadn't clearly fallen at a strain of 30.0%, where the path was ended. Its highest was 40.6 GPa. In PBEsol the structure changes abruptly, or the stress dips, just past 22.0% strain and 26.1 GPa, so its highest stress may be another form's.", "r2SCAN": 32.8, "RPBE": 25.0}, {"member": "shear on (0 0 1) along [1 0 0]", "note": "In r²SCAN the path becomes unstable at about 8.5% strain and 3.22 GPa, which is 93% of its highest stress, by a soft phonon at q = (0.5, 0.5, -0.5). Beyond that the crystal would leave this path. It may fail there, or turn into a less symmetric form that carries more, which wasn't followed.", "r2SCAN": 3.46, "PBEsol": 3.15, "RPBE": 2.97}, {"member": "shear on (0 0 1) along [1 1 0]", "note": "In r²SCAN the path becomes unstable at about 10.3% strain and 4.99 GPa, which is 29% of its highest stress, by a soft phonon at q = (0.5, 0.5, -0.5). Beyond that the crystal would leave this path. It may fail there, or turn into a less symmetric form that carries more, which wasn't followed.", "r2SCAN": 17.1, "PBEsol": 9.31, "RPBE": 10.6}, {"member": "shear on (1 1 0) along [0 0 1]", "note": "In r²SCAN the path becomes unstable at about 10.0% strain and 4.28 GPa, which is 59% of its highest stress, by a soft phonon at q = (0.5, 0.5, -0.5). Beyond that the crystal would leave this path. It may fail there, or turn into a less symmetric form that carries more, which wasn't followed.", "r2SCAN": 7.27, "PBEsol": 5.67, "RPBE": 5.73}, {"member": "shear on (1 1 0) along [1 -1 0]", "note": "In r²SCAN the path becomes unstable at about 12.1% strain and 4.48 GPa, which is 23% of its highest stress, by a long elastic wave that runs along about (-0.7, 0, 0.8) in x, y and z and moves the atoms along (0, 1, 0). Beyond that the crystal would leave this path. It may fail there, or turn into a less symmetric form that carries more, which wasn't followed.", "r2SCAN": 19.8, "PBEsol": 19.1, "RPBE": 16.8}, {"member": "shear on (1 1 1) along [-1 -1 2]", "note": "In r²SCAN the path becomes unstable at about 9.0% strain and 2.46 GPa, which is 90% of its highest stress, by a soft phonon at q = (0.5, 0.5, -0.5). Beyond that the crystal would leave this path. It may fail there, or turn into a less symmetric form that carries more, which wasn't followed.", "r2SCAN": 2.75, "PBEsol": 2.51, "RPBE": 2.33}, {"member": "shear on (1 1 1) along [1 -1 0]", "note": "In r²SCAN the path becomes unstable at about 9.2% strain and 2.94 GPa, which is 91% of its highest stress, by a soft phonon at q = (0.5, -0.5, -0.5). Beyond that the crystal would leave this path. It may fail there, or turn into a less symmetric form that carries more, which wasn't followed.", "r2SCAN": 3.23, "PBEsol": 2.96, "RPBE": 2.74}, {"member": "shear on (1 1 1) along [1 1 -2]", "note": "In r²SCAN the path becomes unstable at about 16.1% strain and 7.41 GPa, which is 57% of its highest stress, by a long elastic wave that runs along about (-0.1, 0, 1) in x, y and z and moves the atoms along (0, -1, 0). Beyond that the crystal would leave this path. It may fail there, or turn into a less symmetric form that carries more, which wasn't followed.", "r2SCAN": 12.9, "PBEsol": 10.1, "RPBE": 10.3}, {"member": "uniaxial strain normal to (1 0 0)", "note": "In r²SCAN the path becomes unstable at about 24.1% strain and 26.3 GPa, which is 82% of its highest stress, by a soft phonon at q = (0.5, 0.5, -0.5). Beyond that the crystal would leave this path. It may fail there, or turn into a less symmetric form that carries more, which wasn't followed.", "r2SCAN": 32.2, "PBEsol": 31.4, "RPBE": 26.7}, {"member": "uniaxial strain normal to (1 1 0)", "note": "In r²SCAN the path becomes unstable at about 16.2% strain and 23.8 GPa, which is 92% of its highest stress, by a soft phonon at q = (0.5, -0.5, 0.5). Beyond that the crystal would leave this path. It may fail there, or turn into a less symmetric form that carries more, which wasn't followed.", "r2SCAN": 25.9, "PBEsol": 24.9, "RPBE": 21.6}, {"member": "uniaxial strain normal to (1 1 1)", "r2SCAN": 22.7, "PBEsol": 21.6, "RPBE": 19.1}, {"member": "biaxial tension in (1 0 0)", "note": "In r²SCAN the path becomes unstable at about 11.5% strain and 17.9 GPa, which is 75% of its highest stress, by a long elastic wave that runs along about (0, 0, 1) in x, y and z and moves the atoms along (1, 0, 0). Beyond that the crystal would leave this path. It may fail there, or turn into a less symmetric form that carries more, which wasn't followed.", "r2SCAN": 23.8, "PBEsol": 23.7, "RPBE": 19.9}, {"member": "biaxial tension in (1 1 0)", "note": "In r²SCAN the path becomes unstable at about 3.6% strain and 4.8 GPa, which is 88% of its highest stress, by a soft phonon at q = (0.5, 0.5, -0.5). Beyond that the crystal would leave this path. It may fail there, or turn into a less symmetric form that carries more, which wasn't followed.", "r2SCAN": 5.46, "PBEsol": 4.92, "RPBE": 4.7}, {"member": "biaxial tension in (1 1 1)", "note": "In r²SCAN the path becomes unstable at about 7.1% strain and 13.5 GPa, which is 55% of its highest stress, by a soft phonon at q = (0.5, 0.5, 0.5). Beyond that the crystal would leave this path. It may fail there, or turn into a less symmetric form that carries more, which wasn't followed.", "r2SCAN": 24.5, "PBEsol": 23.1, "RPBE": 20.1}, {"member": "hydrostatic tension", "note": "In r²SCAN the path becomes unstable at about 10.3% strain and 21.3 GPa, which is 95% of its highest stress, by a soft phonon at q = (0.5, 0.5, -0.5). Beyond that the crystal would leave this path. It may fail there, or turn into a less symmetric form that carries more, which wasn't followed.", "r2SCAN": 22.3, "PBEsol": 21.6, "RPBE": 18.6}], "agreement": {"margin": 0.2, "all methods": {"on_each_member's_sign": {"agree": 22, "disagree": 0}, "on_each_pair's_order": {"agree": 223, "disagree": 4, "too_close_to_tell": 4}}, "RPBE against r2SCAN": {"on_each_member's_sign": {"agree": 22, "disagree": 0}, "on_each_pair's_order": {"agree": 228, "disagree": 1, "too_close_to_tell": 2}, "mean_difference": -3.33, "mean_absolute_difference_as_percent_of_the_mean_size": 18.4, "mean_absolute_difference_in_changes_between_members_as_percent_of_their_mean_size": 19.9}, "PBEsol against r2SCAN": {"on_each_member's_sign": {"agree": 21, "disagree": 0}, "on_each_pair's_order": {"agree": 203, "disagree": 3, "too_close_to_tell": 4}, "mean_difference": -1.28, "mean_absolute_difference_as_percent_of_the_mean_size": 7.4, "mean_absolute_difference_in_changes_between_members_as_percent_of_their_mean_size": 10.7}}}, {"quantity": "the strain at the peak, in per cent", "methods_and_checks": [{"for": ["tension along [1 0 0]", "tension along [1 1 0]", "tension along [1 1 1]", "tension along [2 1 0]", "tension along [2 1 1]", "tension along [2 2 1]"], "about": "The ideal strength is the first peak of the true stress against the engineering strain, along a path that keeps the cell's periodicity and the symmetry that the load leaves. It is an upper bound for a crystal with no defects, and real ones usually fail far below it. Each functional followed its own path in VASP 6.6.1 (a patched build). On the cases calculated so far, the main method missed its check against published measurements, most of them taken from abstracts or at second hand: the limit in tension should be at least the strength of the best whiskers, nanowires and sheets, and was 2.4 times that at the median of 31 axes. But it was over 10% below in 5, mostly fcc metals along [1 1 0], whose measurements are themselves doubtful. Over all, the order was right in 84% of the pairs whose measurements differ by over 30%."}, {"for": ["compression along [1 0 0]", "compression along [1 1 0]", "compression along [1 1 1]", "uniaxial strain normal to (1 0 0)", "uniaxial strain normal to (1 1 0)", "uniaxial strain normal to (1 1 1)", "biaxial tension in (1 0 0)", "biaxial tension in (1 1 0)", "biaxial tension in (1 1 1)", "hydrostatic tension"], "about": "The ideal strength is the first peak of the true stress against the engineering strain, along a path that keeps the cell's periodicity and the symmetry that the load leaves. It is an upper bound for a crystal with no defects, and real ones usually fail far below it. Each functional followed its own path in VASP 6.6.1 (a patched build). Values of this sort haven't been checked against measurements."}, {"for": ["shear on (0 0 1) along [1 0 0]", "shear on (0 0 1) along [1 1 0]", "shear on (1 1 0) along [0 0 1]", "shear on (1 1 0) along [1 -1 0]", "shear on (1 1 1) along [-1 -1 2]", "shear on (1 1 1) along [1 -1 0]", "shear on (1 1 1) along [1 1 -2]"], "about": "The ideal strength is the first peak of the true stress against the engineering strain, along a path that keeps the cell's periodicity and the symmetry that the load leaves. It is an upper bound for a crystal with no defects, and real ones usually fail far below it. Each functional followed its own path in VASP 6.6.1 (a patched build). On the cases calculated so far, the main method missed its check against published measurements, most of them taken from abstracts or at second hand: a crystal's lowest limit in shear differed from the stress at an indenter's first pop-in by 38% (1.9 GPa) at the median of 22 crystals, and was the higher in 12, and the order was right in 83% of the pairs whose measurements differ by over 30%."}], "members": [{"member": "tension along [1 0 0]", "note": "In r²SCAN the path becomes unstable at about 8.9% strain and 7.39 GPa, which is 19% of its highest stress, by a long elastic wave that runs along about (1, 0, 0) in x, y and z and moves the atoms along (0, 1, 0). Beyond that the crystal would leave this path. It may fail there, or turn into a less symmetric form that carries more, which wasn't followed.", "r2SCAN": 55.0, "PBEsol": 55.0, "RPBE": 52.5}, {"member": "tension along [1 1 0]", "note": "In r²SCAN the path becomes unstable at about 16.3% strain and 22.9 GPa, which is 90% of its highest stress, by a soft phonon at q = (0.5, -0.5, 0.5). Beyond that the crystal would leave this path. It may fail there, or turn into a less symmetric form that carries more, which wasn't followed.", "r2SCAN": 21.9, "PBEsol": 18.8, "RPBE": 21.2}, {"member": "tension along [1 1 1]", "note": "In r²SCAN the path becomes unstable at about 15.4% strain and 14.1 GPa, which is 76% of its highest stress, by a soft phonon at q = (0.5, 0.5, -0.5). Beyond that the crystal would leave this path. It may fail there, or turn into a less symmetric form that carries more, which wasn't followed.", "r2SCAN": 32.5, "PBEsol": 32.5, "RPBE": 32.5}, {"member": "tension along [2 1 0]", "note": "In r²SCAN the path becomes unstable at about 8.3% strain and 9.46 GPa, which is 34% of its highest stress, by a long elastic wave that runs along about (1, 0, 0) in x, y and z and moves the atoms along (0, -0.9, 0.5). Beyond that the crystal would leave this path. It may fail there, or turn into a less symmetric form that carries more, which wasn't followed.", "r2SCAN": 32.5, "PBEsol": 32.5, "RPBE": 32.5}, {"member": "tension along [2 1 1]", "note": "In r²SCAN the path becomes unstable at about 7.1% strain and 7.43 GPa, which is 94% of its highest stress, by a soft phonon at q = (0.5, 0.5, -0.5). Beyond that the crystal would leave this path. It may fail there, or turn into a less symmetric form that carries more, which wasn't followed.", "r2SCAN": 8.1, "PBEsol": 7.5, "RPBE": 7.8}, {"member": "tension along [2 2 1]", "note": "In r²SCAN the path becomes unstable at about 11.5% strain and 12.6 GPa, which is 63% of its highest stress, by a soft phonon at q = (0.5, -0.5, 0.5). Beyond that the crystal would leave this path. It may fail there, or turn into a less symmetric form that carries more, which wasn't followed.", "r2SCAN": 30.0, "PBEsol": 30.0, "RPBE": 27.5}, {"member": "compression along [1 0 0]", "note": "In r²SCAN the path becomes unstable at about 10.1% strain and 15.3 GPa, which is 14% of its highest stress, by a long elastic wave that runs along about (0, 0, 1) in x, y and z and moves the atoms along (1, 0, 0). Beyond that the crystal would leave this path. It may fail there, or turn into a less symmetric form that carries more, which wasn't followed. In r²SCAN there is no peak. The stress hadn't clearly fallen at a strain of 30.0%, where the path was ended. Its highest was 111.2 GPa. In PBEsol there is no peak. The stress hadn't clearly fallen at a strain of 30.0%, where the path was ended. Its highest was 108.0 GPa. In RPBE there is no peak. The stress hadn't clearly fallen at a strain of 30.0%, where the path was ended. Its highest was 98.0 GPa."}, {"member": "compression along [1 1 0]", "note": "In r²SCAN the path becomes unstable at about 5.3% strain and 3.72 GPa, which is 92% of its highest stress, by a soft phonon at q = (0.5, 0.5, -0.5). Beyond that the crystal would leave this path. It may fail there, or turn into a less symmetric form that carries more, which wasn't followed.", "r2SCAN": 7.0, "PBEsol": 6.6, "RPBE": 6.7}, {"member": "compression along [1 1 1]", "note": "In r²SCAN the path becomes unstable at about 7.0% strain and 10.3 GPa, which is 31% of its highest stress, by a soft phonon at q = (0.5, 0.5, 0.5). Beyond that the crystal would leave this path. It may fail there, or turn into a less symmetric form that carries more, which wasn't followed. In PBEsol there is no peak. The stress hadn't clearly fallen at a strain of 30.0%, where the path was ended. Its highest was 40.6 GPa. In PBEsol the structure changes abruptly, or the stress dips, just past 22.0% strain and 26.1 GPa, so its highest stress may be another form's.", "r2SCAN": 22.0, "RPBE": 22.0}, {"member": "shear on (0 0 1) along [1 0 0]", "note": "In r²SCAN the path becomes unstable at about 8.5% strain and 3.22 GPa, which is 93% of its highest stress, by a soft phonon at q = (0.5, 0.5, -0.5). Beyond that the crystal would leave this path. It may fail there, or turn into a less symmetric form that carries more, which wasn't followed.", "r2SCAN": 9.6, "PBEsol": 9.6, "RPBE": 9.6}, {"member": "shear on (0 0 1) along [1 1 0]", "note": "In r²SCAN the path becomes unstable at about 10.3% strain and 4.99 GPa, which is 29% of its highest stress, by a soft phonon at q = (0.5, 0.5, -0.5). Beyond that the crystal would leave this path. It may fail there, or turn into a less symmetric form that carries more, which wasn't followed.", "r2SCAN": 42.0, "PBEsol": 33.2, "RPBE": 35.9}, {"member": "shear on (1 1 0) along [0 0 1]", "note": "In r²SCAN the path becomes unstable at about 10.0% strain and 4.28 GPa, which is 59% of its highest stress, by a soft phonon at q = (0.5, 0.5, -0.5). Beyond that the crystal would leave this path. It may fail there, or turn into a less symmetric form that carries more, which wasn't followed.", "r2SCAN": 35.0, "PBEsol": 30.2, "RPBE": 31.5}, {"member": "shear on (1 1 0) along [1 -1 0]", "note": "In r²SCAN the path becomes unstable at about 12.1% strain and 4.48 GPa, which is 23% of its highest stress, by a long elastic wave that runs along about (-0.7, 0, 0.8) in x, y and z and moves the atoms along (0, 1, 0). Beyond that the crystal would leave this path. It may fail there, or turn into a less symmetric form that carries more, which wasn't followed.", "r2SCAN": 42.9, "PBEsol": 42.9, "RPBE": 42.9}, {"member": "shear on (1 1 1) along [-1 -1 2]", "note": "In r²SCAN the path becomes unstable at about 9.0% strain and 2.46 GPa, which is 90% of its highest stress, by a soft phonon at q = (0.5, 0.5, -0.5). Beyond that the crystal would leave this path. It may fail there, or turn into a less symmetric form that carries more, which wasn't followed.", "r2SCAN": 11.8, "PBEsol": 12.2, "RPBE": 12.1}, {"member": "shear on (1 1 1) along [1 -1 0]", "note": "In r²SCAN the path becomes unstable at about 9.2% strain and 2.94 GPa, which is 91% of its highest stress, by a soft phonon at q = (0.5, -0.5, -0.5). Beyond that the crystal would leave this path. It may fail there, or turn into a less symmetric form that carries more, which wasn't followed.", "r2SCAN": 11.4, "PBEsol": 11.3, "RPBE": 11.4}, {"member": "shear on (1 1 1) along [1 1 -2]", "note": "In r²SCAN the path becomes unstable at about 16.1% strain and 7.41 GPa, which is 57% of its highest stress, by a long elastic wave that runs along about (-0.1, 0, 1) in x, y and z and moves the atoms along (0, -1, 0). Beyond that the crystal would leave this path. It may fail there, or turn into a less symmetric form that carries more, which wasn't followed.", "r2SCAN": 33.0, "PBEsol": 29.3, "RPBE": 31.5}, {"member": "uniaxial strain normal to (1 0 0)", "note": "In r²SCAN the path becomes unstable at about 24.1% strain and 26.3 GPa, which is 82% of its highest stress, by a soft phonon at q = (0.5, 0.5, -0.5). Beyond that the crystal would leave this path. It may fail there, or turn into a less symmetric form that carries more, which wasn't followed.", "r2SCAN": 48.0, "PBEsol": 45.0, "RPBE": 45.0}, {"member": "uniaxial strain normal to (1 1 0)", "note": "In r²SCAN the path becomes unstable at about 16.2% strain and 23.8 GPa, which is 92% of its highest stress, by a soft phonon at q = (0.5, -0.5, 0.5). Beyond that the crystal would leave this path. It may fail there, or turn into a less symmetric form that carries more, which wasn't followed.", "r2SCAN": 24.0, "PBEsol": 22.4, "RPBE": 21.0}, {"member": "uniaxial strain normal to (1 1 1)", "r2SCAN": 21.0, "PBEsol": 21.0, "RPBE": 19.8}, {"member": "biaxial tension in (1 0 0)", "note": "In r²SCAN the path becomes unstable at about 11.5% strain and 17.9 GPa, which is 75% of its highest stress, by a long elastic wave that runs along about (0, 0, 1) in x, y and z and moves the atoms along (1, 0, 0). Beyond that the crystal would leave this path. It may fail there, or turn into a less symmetric form that carries more, which wasn't followed.", "r2SCAN": 24.0, "PBEsol": 26.0, "RPBE": 24.0}, {"member": "biaxial tension in (1 1 0)", "note": "In r²SCAN the path becomes unstable at about 3.6% strain and 4.8 GPa, which is 88% of its highest stress, by a soft phonon at q = (0.5, 0.5, -0.5). Beyond that the crystal would leave this path. It may fail there, or turn into a less symmetric form that carries more, which wasn't followed.", "r2SCAN": 5.0, "PBEsol": 4.5, "RPBE": 4.9}, {"member": "biaxial tension in (1 1 1)", "note": "In r²SCAN the path becomes unstable at about 7.1% strain and 13.5 GPa, which is 55% of its highest stress, by a soft phonon at q = (0.5, 0.5, 0.5). Beyond that the crystal would leave this path. It may fail there, or turn into a less symmetric form that carries more, which wasn't followed.", "r2SCAN": 20.0, "PBEsol": 18.0, "RPBE": 18.0}, {"member": "hydrostatic tension", "note": "In r²SCAN the path becomes unstable at about 10.3% strain and 21.3 GPa, which is 95% of its highest stress, by a soft phonon at q = (0.5, 0.5, -0.5). Beyond that the crystal would leave this path. It may fail there, or turn into a less symmetric form that carries more, which wasn't followed.", "r2SCAN": 14.0, "PBEsol": 14.0, "RPBE": 14.0}], "agreement": {"margin": 2.0, "all methods": {"on_each_member's_sign": {"agree": 22, "disagree": 0}, "on_each_pair's_order": {"agree": 203, "disagree": 2, "too_close_to_tell": 26}}, "RPBE against r2SCAN": {"on_each_member's_sign": {"agree": 22, "disagree": 0}, "on_each_pair's_order": {"agree": 207, "disagree": 0, "too_close_to_tell": 24}, "mean_difference": -1.2, "mean_absolute_difference_as_percent_of_the_mean_size": 4.9, "mean_absolute_difference_in_changes_between_members_as_percent_of_their_mean_size": 10.5}, "PBEsol against r2SCAN": {"on_each_member's_sign": {"agree": 21, "disagree": 0}, "on_each_pair's_order": {"agree": 188, "disagree": 2, "too_close_to_tell": 20}, "mean_difference": -1.25, "mean_absolute_difference_as_percent_of_the_mean_size": 5.9, "mean_absolute_difference_in_changes_between_members_as_percent_of_their_mean_size": 13.9}}}]}